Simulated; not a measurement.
{"formula": "(H3O)VF6", "space_group": "P-1", "property": "orbital make-up of the electronic states", "method": {"name": "r²SCAN+rVV10, with Löwdin's projections of the states", "program": "our DFT code", "known_error": "In our tests on 61 crystals, our DFT code and VASP agreed within 0.05 eV on a centre and 1 point on a share nine times in ten, but another choice of orbitals often changes a share by 10 to 60% of itself, and typically moves a centre by 0.1 eV, or by 0.3 for an early metal's d and 0.7 for a metal's p."}, "notes": ["Our DFT code projects the states on free atoms' orbitals, made orthogonal by Löwdin's method, and our own script averages over energy, so counts and shares are approximate.", "A shell's centre is the mean energy of the middle 80% of its filled states, over all its element's atoms, and its marks are the means around their 10% and 90% points. Its count includes its share of the bonds, so a formally empty shell has one too.", "What a shell has below the lowest energy that is counted, as in the 2s bands of N, O and F, is left out, so its count can be short.", "Energies are from the valence-band top, and states are counted down to −12 eV. A shell may have gaps between its marks, so its centre is a mean and needn't be a level. Weight in a distant band can pull a mark far out, and the centre too.", "The shares of the highest filled and the lowest empty state are means over any states that are degenerate with them. Those within 0.3 eV can differ, since a flatter band nearby can outweigh that state.", "The rest of the states lies in shells that aren't named, such as most elements' outer s, or in no orbital, as between the atoms. Most metals' empty p shells aren't projected on, so their neighbours' counts and shares take in part of that weight.", "The remaining notes are on the crystal's structure and ground state.", "In a wide-gap oxide of Ti, V, Nb, Ta, Mo or W, the gap in r²SCAN+rVV10 is typically 0 to 15% below the measured edge of absorption, by our tests."], "caution": "The crystal's structure or ground state is in some doubt; see the notes after the results.", "values": {"filled_shells": {"V 3d": {"electrons_per_atom": 2.6, "centre_eV": -3.31, "lower_mark_eV": -3.9, "upper_mark_eV": -2.5}, "O 2p": {"electrons_per_atom": 4.9, "centre_eV": -4.24, "lower_mark_eV": -6.6, "upper_mark_eV": -0.7}, "H 1s": {"electrons_per_atom": 0.4, "centre_eV": -6.58, "lower_mark_eV": -6.7, "upper_mark_eV": -5.0}, "F 2p": {"electrons_per_atom": 5.4, "centre_eV": -1.58, "lower_mark_eV": -3.5, "upper_mark_eV": -0.2}}, "shares_within_0.3_eV_of_the_valence_band_top_percent": {"F 2p": 98, "O 2p": 1}, "shares_within_0.3_eV_of_the_conduction_band_bottom_percent": {"V 3d": 73, "F 2p": 25, "the rest": 2}, "shares_of_the_highest_filled_state_percent": {"F 2p": 99, "O 2p": 1}, "shares_of_the_lowest_empty_state_percent": {"V 3d": 74, "F 2p": 23, "the rest": 3}}, "structure": {"cell": {"a": 4.709, "b": 6.389, "c": 7.386, "alpha": 87.65, "beta": 86.43, "gamma": 78.79}, "sites": [["V", "2i", 0.0208, 0.2418, 0.2417], ["O", "2i", 0.4818, 0.2637, 0.7445], ["H", "2i", 0.3743, 0.6406, 0.2619], ["H", "2i", 0.4232, 0.2289, 0.8732], ["H", "2i", 0.4401, 0.8686, 0.3233], ["F", "2i", 0.0787, 1.0022, 0.799], ["F", "2i", 0.2494, 0.6955, 0.5871], ["F", "2i", 0.1993, 0.6263, 0.9265], ["F", "2i", 0.1533, 0.48, 0.2857], ["F", "2i", 0.3211, 0.1808, 0.0714], ["F", "2i", 0.2715, 0.0952, 0.4008]], "relaxed_in": "r²SCAN+rVV10", "starting_structure": "a guess, made by putting other elements into another crystal's structure, and relaxing or resizing it with learned potentials"}, "ground_state": {"method": "r²SCAN+rVV10", "program": "our DFT code", "energy_above_hull_meV_per_atom": 0, "magnetic_order": "none"}, "notes_on_the_results": {"notes": ["The remaining notes are on the crystal's structure and ground state.", "The crystal's relaxation moved far from the starting structure."]}, "run_times": {"this_property": ["Our DFT code, r²SCAN+rVV10 single point with density of states (22 atoms, 96 k-points, 864-point k-mesh for the density of states): 52 s on 16 vCPUs (Intel Xeon)."]}}